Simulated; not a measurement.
{"film": "amorphous In–Ga–Zn oxide (In:Ga:Zn = 1:3:6)", "defect": "an oxygen vacancy", "series": "Oxygen vacancies in amorphous In–Ga–Zn oxide (In:Ga:Zn = 1:3:6), from site to site", "method": "Plane-wave PAW DFT in our DFT code, at the one k-point (¼, ¼, ¼) and at the film's own fixed lattice. r²SCAN found the structures, with the middle of a smooth cutoff at 330 eV in the searches and then at 540 eV. HSE06, DD-PBE0 and HISS are single points at those structures, at 510 eV. DD-PBE0 has 1/ε∞ = 0.288 of exact exchange, by the film's calculated ε∞, and HISS is a double range-separated hybrid. An even number of electrons was relaxed without spin, and then tested for a lower magnetic state in r²SCAN, but in the hybrids only at saddles with a narrow gap. \"HSE06, relaxed\" is no single point, but has each structure converged again in HSE06. At each charge DFT relaxed starting structures about the site, and for a full shell that stayed there a learned potential proposed more. The lowest form at the site was taken, which needn't be the lowest in the cell. Where hops were searched, it then settled, step by step, into any lower minimum that it reaches with its electrons kept, either over less than 0.2 eV or, if that minimum is no hop away, by a way no higher than its lowest hop. Values are for the settled form unless they say otherwise. A vacancy lies at that O site of the perfect film which is left over when all O are matched to those by the least movement, so it can move while trapped electrons stay on some of the same metals. An ionised one often settles at another site, and its main level then includes that move. Annealing, which wasn't done, would let an ionised one find lower sites and the glass close up further about it, and so raise its levels. A hop moves an O or H by over 1.5 Å to another site, or changes what an H is bonded to. It keeps any trapped electrons at every minimum and saddle on its way, and in r²SCAN has a barrier back of at least 0.15 eV. Its barrier is r²SCAN's highest saddle over the start, with no zero-point energy or correction for images. Where it has several, those within 0.1 eV of that one were tested too, and some lower ones, as where its prefactor is large. Its rate adds the waiting time over any of them that lengthens the wait by a quarter or more in some method. An untested one may still be the slowest. A rate is along that one way, and counts no time in any minimum but the start. A hop's end may fall further. A single hop may be undone, so these aren't the activation energies of diffusion. Climbing-image nudged elastic bands (NEBs) ran towards the likeliest neighbouring minima. A saddle was sought at each hump, and any that converged was relaxed down both sides, until saddles, or NEBs with no hump, joined the two ends, or a few rounds had run. The lowest hops found are given, with each sort of end in turn. Rates are from harmonic transition-state theory with quantum modes and no thermal expansion, times Skodje and Truhlar's tunnelling factor for a parabolic barrier. A prefactor is one saddle's rate divided by exp(−barrier/kT), so it includes the zero-point energy, which the barrier leaves out. Every method's rate has r²SCAN's prefactor, in which any other mode within 15 cm⁻¹ of zero counts as 15. The modes are the whole cell's, at the lower cutoff. Structures and charges are r²SCAN's. In, Ga and Zn count as bonded to O within 2.65, 2.35 and 2.5 Å, and to H within 2.45, 2.2 and 2.25. A bond to O is broken or made if it passes that by 0.15 Å on both sides. Coordinates are in Å from the O, the vacant site, the H or the middle of two H.", "film's_making": "The film is modelled by 8 cubic, periodic and stoichiometric cells of 154 atoms, with no surface and no hydrogen of their own. A learned potential cooled each from a melt, at 10 K/ps from 1,900 to 700 K, at no pressure. r²SCAN relaxed the cells to zero pressure, though a cube keeps a shear stress of about 1 GPa, and aged them: it put a vacancy (neutral, and +2) or a proton at each O, or a hydride beside each metal atom, relaxed, undid that and relaxed again, and kept any form that was over 0.04 eV lower with no O–O or metal–metal bond. A wider search can still find lower ones. A sputtered or ALD film isn't made so, and its structure may differ.", "known_errors": "At 34 sites r²SCAN's search was repeated with twice the effort and another seed. Of their 50 lowest barriers, 37 stayed within 0.05 eV. The rest moved by a median of 24%, and three several-fold, mostly as the defect began in another form. At the full cutoff and with opposite finite differences, 12 hops' r²SCAN prefactors moved by 0.08 of a decade (root mean square; 20%), but the harmonic approximation itself wasn't tested. Converged again in cells eight times as large, in r²SCAN at the lower cutoff, 61 barriers moved by 0.10 eV (root mean square; 12% of their mean), and most where the defect rearranges the film widely. Nine more had saddles whose filled level lay over r²SCAN's conduction edge or within 0.3 eV of it, and at least four of those ionised. Even with their electrons kept at the defect, the nine fell by 25% on average (17% in HSE06 at those structures), and two by over 75%. At the same structures, 31 r²SCAN barriers differed in VASP by 0.05 eV (root mean square; 6%). Against the RPA at the same structures, 36 barriers of defects with H were on average 12% lower in r²SCAN, and 7 to 8% in HSE06 and DD-PBE0, while HISS's scattered by 12%. For 24 of bare vacancies, the root mean square difference was 5% in HSE06 and DD-PBE0, 10% in r²SCAN and 14% in HISS. ", "lab_check": "We found no measured barrier or rate that is known to be this defect's, so these values are unchecked. Models of films' anneals and transistors' drift that were built on like calculations have missed their tests against measurements.", "cell": {"atoms": "In7 Ga21 Zn42 O84", "side_Å": 12.53, "film's_density_g/cm³": 5.44}, "site": "cell 1, site 138 (Ga2Zn2), an O that was chosen at random, apart from its cell's others", "charges": [{"charge": "+2", "start": {"vacant_O_site_in_the_perfect_film,_which_isn't_the_chosen_one": {"its_metals_(and_how_many_O_each_has)": "Ga at 1.83 Å (4 O), Zn at 1.94 Å (4 O), Zn at 2.06 Å (5 O), Zn at 2.48 Å (5 O)", "Bader_charge_e": -1.31, "electron's_potential_energy_over_the_mean_at_O_eV": 0.5}}, "search": "18 relaxations at neighbouring places, 46 NEBs and 54 saddles, after pooling with another search in this cell", "hops": [{"hop": "the vacancy moves", "saddles_on_the_way": 1, "film's_change": {"furthest_move": "O by 2.73 Å", "move_over_0.5_Å": "5 O, 6 Zn and 1 Ga", "bonds_broken": "6 Zn–O", "bonds_made": "6 Zn–O"}, "saddle": {"its_unstable_mode_moves_most": "O", "moving_O's_metals": "Ga at 1.79 Å (4 O), Zn at 1.95 Å (4 O), Zn at 2.34 Å (4 O), Zn at 2.34 Å (5 O)", "atoms_within_3.5_Å_of_the_moving_O_xyz": "O 0.00 0.00 0.00; Ga 0.95 0.77 -1.31; Zn -1.10 1.19 1.09; Zn -1.86 -0.36 -1.36; Zn -1.16 -1.86 0.82; O -2.44 -0.30 0.56; O -1.15 -2.21 -1.17; O -0.38 1.43 -2.50; O 1.40 -0.59 -2.54; O 2.33 1.82 -0.88; Zn 0.62 -2.32 -2.08; O -0.51 0.96 3.01; Zn 2.73 -1.83 0.40; O -0.51 -2.19 2.68", "imaginary_wavenumber_cm⁻¹": 81}, "end": {"metals_about_the_emptied_site": "Zn3"}, "end_over_the_start_eV": {"r²SCAN": -0.11, "HSE06": -0.09, "DD-PBE0": -0.08, "HISS": -0.03, "HSE06, relaxed": -0.08}, "barrier_eV": {"r²SCAN": 0.6, "HSE06": 0.6, "DD-PBE0": 0.61, "HISS": 0.63, "HSE06, relaxed": 0.61}, "barrier's_range_across_methods": {"eV": 0.03, "percent_of_their_mean": 4}, "zero-point_change_eV": -0.01, "rates": {"100 °C": {"prefactor_THz": 5.6, "log10_of_the_rate_per_second": {"r²SCAN": 4.6, "HSE06": 4.6, "DD-PBE0": 4.6, "HISS": 4.3, "HSE06, relaxed": 4.5}, "range_in_decades": 0.4}, "250 °C": {"prefactor_THz": 5.5, "log10_of_the_rate_per_second": {"r²SCAN": 6.9, "HSE06": 7.0, "DD-PBE0": 6.9, "HISS": 6.7, "HSE06, relaxed": 6.9}, "range_in_decades": 0.3}, "400 °C": {"prefactor_THz": 5.5, "log10_of_the_rate_per_second": {"r²SCAN": 8.2, "HSE06": 8.2, "DD-PBE0": 8.2, "HISS": 8.0, "HSE06, relaxed": 8.2}, "range_in_decades": 0.2}}}, {"hop": "the vacancy moves", "saddles_on_the_way": 3, "at_the_highest": "a rearrangement on the way", "film's_change": {"furthest_move": "O by 2.04 Å", "move_over_0.5_Å": "3 O, 3 Zn and 1 Ga", "bonds_broken": "1 In–O, 1 Ga–O and 3 Zn–O", "bonds_made": "1 Ga–O and 5 Zn–O"}, "saddle": {"its_unstable_mode_moves_most": "O", "moving_O's_metals": "Zn at 1.92 Å (4 O), Zn at 1.93 Å (4 O), Zn at 1.95 Å (4 O)", "atoms_within_3.5_Å_of_the_moving_O_xyz": "O 0.00 0.00 0.00; Zn 1.45 -0.76 -1.01; Zn -0.56 -0.22 1.83; Zn -1.30 1.37 -0.48; O -1.67 1.46 1.52; Ga 1.53 2.31 -0.35; O 1.94 1.21 -1.73; In -1.77 -2.34 -0.61; O -0.08 3.03 -0.10; O -1.72 -1.92 1.61; O 0.88 -1.81 -2.46; O 2.94 -1.53 0.12", "imaginary_wavenumber_cm⁻¹": 158}, "end": {"metals_about_the_emptied_site": "InZn3"}, "end_over_the_start_eV": {"r²SCAN": 0.2, "HSE06": 0.18, "DD-PBE0": 0.17, "HISS": 0.19, "HSE06, relaxed": 0.19}, "barrier_eV": {"r²SCAN": 0.95, "HSE06": 0.98, "DD-PBE0": 0.98, "HISS": 1.02, "HSE06, relaxed": 0.98}, "barrier's_range_across_methods": {"eV": 0.07, "percent_of_their_mean": 7}, "zero-point_change_eV": -0.01, "rates": {"100 °C": {"prefactor_THz": 8.6, "log10_of_the_rate_per_second": {"r²SCAN": 0.1, "HSE06": -0.2, "DD-PBE0": -0.3, "HISS": -0.8, "HSE06, relaxed": -0.3}, "range_in_decades": 0.9}, "250 °C": {"prefactor_THz": 8.7, "log10_of_the_rate_per_second": {"r²SCAN": 3.8, "HSE06": 3.5, "DD-PBE0": 3.5, "HISS": 3.2, "HSE06, relaxed": 3.5}, "range_in_decades": 0.7}, "400 °C": {"prefactor_THz": 8.8, "log10_of_the_rate_per_second": {"r²SCAN": 5.9, "HSE06": 5.6, "DD-PBE0": 5.6, "HISS": 5.3, "HSE06, relaxed": 5.6}, "range_in_decades": 0.5}}}, {"hop": "the vacancy moves", "saddles_on_the_way": 4, "film's_change": {"furthest_move": "Zn by 2.84 Å", "move_over_0.5_Å": "4 Zn, 8 O and 2 Ga", "bonds_broken": "2 In–O, 1 Ga–O and 5 Zn–O", "bonds_made": "1 Ga–O and 7 Zn–O"}, "saddle": {"its_unstable_mode_moves_most": "O", "moving_O's_metals": "Zn at 1.83 Å (3 O), Zn at 1.87 Å (4 O)", "atoms_within_3.5_Å_of_the_moving_O_xyz": "O 0.00 0.00 0.00; Zn 1.45 0.50 0.98; Zn -1.01 -0.17 -1.56; Zn 0.85 -2.41 0.04; Ga -0.53 2.61 -0.68; O -0.37 1.75 -2.27; O -2.85 0.00 -0.66; O 1.24 -0.23 2.70; Zn -2.69 0.07 1.30; O -0.63 -2.47 1.63; Ga -0.28 -1.21 2.97; O 2.98 1.59 0.69", "imaginary_wavenumber_cm⁻¹": 233}, "end": {"metals_about_the_emptied_site": "Zn4"}, "end_over_the_start_eV": {"r²SCAN": 0.21, "HSE06": 0.23, "DD-PBE0": 0.24, "HISS": 0.3, "HSE06, relaxed": 0.24}, "barrier_eV": {"r²SCAN": 1.25, "HSE06": 1.33, "DD-PBE0": 1.37, "HISS": 1.49, "HSE06, relaxed": 1.34}, "barrier's_range_across_methods": {"eV": 0.24, "percent_of_their_mean": 18}, "zero-point_change_eV": -0.05, "rates": {"100 °C": {"prefactor_THz": 110.0, "log10_of_the_rate_per_second": {"r²SCAN": -2.8, "HSE06": -4.0, "DD-PBE0": -4.5, "HISS": -6.1, "HSE06, relaxed": -4.0}, "range_in_decades": 3.3}, "250 °C": {"prefactor_THz": 94.0, "log10_of_the_rate_per_second": {"r²SCAN": 1.9, "HSE06": 1.1, "DD-PBE0": 0.8, "HISS": -0.4, "HSE06, relaxed": 1.1}, "range_in_decades": 2.3}, "400 °C": {"prefactor_THz": 88.0, "log10_of_the_rate_per_second": {"r²SCAN": 4.6, "HSE06": 4.0, "DD-PBE0": 3.7, "HISS": 2.8, "HSE06, relaxed": 3.9}, "range_in_decades": 1.8}}}, {"hop": "the vacancy moves", "saddles_on_the_way": 4, "film's_change": {"furthest_move": "O by 2.67 Å", "move_over_0.5_Å": "7 O, 2 Zn and 2 Ga", "bonds_broken": "2 Ga–O and 3 Zn–O", "bonds_made": "2 Ga–O and 6 Zn–O"}, "saddle": {"its_unstable_mode_moves_most": "O", "moving_O's_metals": "Zn at 1.83 Å (3 O), Zn at 2.04 Å (4 O), Zn at 2.04 Å (4 O)", "atoms_within_3.5_Å_of_the_moving_O_xyz": "O 0.00 0.00 0.00; Zn 0.58 -1.29 -1.16; Zn -1.32 0.02 1.55; Zn 1.86 0.84 0.04; O 2.22 -0.22 -1.68; Zn 1.65 -0.25 2.38; O -0.02 0.26 3.02; O -2.27 1.68 1.16; Ga -0.91 1.26 -2.65; O -2.48 -1.62 1.24; O 0.43 2.31 -2.22; O 3.04 -0.18 1.22; O 1.99 2.69 0.33", "imaginary_wavenumber_cm⁻¹": 78}, "end": {"metals_about_the_emptied_site": "GaZn2"}, "end_over_the_start_eV": {"r²SCAN": 0.18, "HSE06": 0.21, "DD-PBE0": 0.21, "HISS": 0.25, "HSE06, relaxed": 0.22}, "barrier_eV": {"r²SCAN": 1.56, "HSE06": 1.66, "DD-PBE0": 1.68, "HISS": 1.74, "HSE06, relaxed": 1.66}, "barrier's_range_across_methods": {"eV": 0.18, "percent_of_their_mean": 11}, "zero-point_change_eV": -0.01, "rates": {"100 °C": {"prefactor_THz": 18.0, "log10_of_the_rate_per_second": {"r²SCAN": -7.8, "HSE06": -9.2, "DD-PBE0": -9.4, "HISS": -10.3, "HSE06, relaxed": -9.2}, "range_in_decades": 2.5}, "250 °C": {"prefactor_THz": 20.0, "log10_of_the_rate_per_second": {"r²SCAN": -1.7, "HSE06": -2.7, "DD-PBE0": -2.9, "HISS": -3.5, "HSE06, relaxed": -2.7}, "range_in_decades": 1.8}, "400 °C": {"prefactor_THz": 21.0, "log10_of_the_rate_per_second": {"r²SCAN": 1.6, "HSE06": 0.9, "DD-PBE0": 0.7, "HISS": 0.3, "HSE06, relaxed": 0.9}, "range_in_decades": 1.4}}}]}, {"charge": "0", "start": {"vacant_O_site_in_the_perfect_film": {"its_metals_(and_how_many_O_each_has)": "Ga at 1.89 Å (4 O), Ga at 1.91 Å (4 O), Zn at 2.06 Å (5 O), Zn at 2.11 Å (4 O)", "Bader_charge_e": -1.34, "electron's_potential_energy_over_the_mean_at_O_eV": -0.5}, "trapped_electrons": {"of_the_highest_filled_level": "Ga with 3 O has 12% (and gains 0.58 e), Ga with 3 O has 12% (and gains 0.55 e), Zn with 3 O has 6% (and gains 0.16 e)", "closest_of_those_metals": "Ga–Zn at 2.59 Å, against 2.77 in the perfect film"}}, "search": "12 relaxations at neighbouring places, 13 NEBs and 16 saddles", "ionising": "It can give electrons to the conduction band. In r²SCAN the lowest such way found has its top 0.54 eV over the start. That is only an upper bound, and has no rate, since the band lies well over its true edge at this k-point. That way is lower than any hop that was found at this charge, so in r²SCAN it would probably ionise first.", "hops": [{"hop": "the vacancy moves", "saddles_on_the_way": 1, "film's_change": {"furthest_move": "O by 2.99 Å", "move_over_0.5_Å": "2 O and 1 Zn", "bonds_broken": "1 Ga–O and 2 Zn–O", "bonds_made": "2 Ga–O and 2 Zn–O"}, "saddle": {"its_unstable_mode_moves_most": "O", "moving_O's_metals": "Zn at 1.90 Å (3 O), Zn at 2.04 Å (5 O), Zn at 2.05 Å (4 O), Ga at 2.13 Å (4 O)", "atoms_within_3.5_Å_of_the_moving_O_xyz": "O 0.00 0.00 0.00; Zn -0.09 1.81 -0.58; Zn 0.11 -1.12 1.70; Zn -0.49 -1.66 -1.09; Ga 2.06 0.54 -0.03; O 1.57 1.46 -1.67; O -0.22 -2.67 0.56; O 2.52 -1.09 -0.78; Ga 0.63 1.67 2.33; O -1.79 -1.05 2.41; O 0.21 -1.49 -2.85; Zn 1.78 -0.45 -2.71; Zn -2.38 0.81 2.15; O 0.38 0.16 3.43", "imaginary_wavenumber_cm⁻¹": 92}, "end": {"trapped_electrons": {"of_the_highest_filled_level": "Ga with 3 O has 15% (and gains 0.69 e), Zn with 3 O has 12% (and gains 0.36 e), Zn with 3 O has 8% (and gains 0.21 e)", "closest_of_those_metals": "Ga–Zn at 2.57 Å, against 3.17 in the perfect film"}, "metals_about_the_emptied_site": "GaZn2"}, "end_over_the_start_eV": {"r²SCAN": -0.8, "HSE06": -0.73, "DD-PBE0": -0.72, "HISS": -0.66, "HSE06, relaxed": -0.74}, "barrier_eV": {"r²SCAN": 2.76, "HSE06": 3.07, "DD-PBE0": 3.19, "HISS": 3.57, "HSE06, relaxed": 3.09}, "barrier's_range_across_methods": {"eV": 0.82, "percent_of_their_mean": 26}, "zero-point_change_eV": -0.1, "rates": {"100 °C": {"prefactor_THz": 490.0, "log10_of_the_rate_per_second": {"HSE06": -26.7, "DD-PBE0": -28.4, "HISS": -33.6}, "range_in_decades": 6.8}, "250 °C": {"prefactor_THz": 340.0, "log10_of_the_rate_per_second": {"HSE06": -15.0, "DD-PBE0": -16.2, "HISS": -19.9}, "range_in_decades": 4.9}, "400 °C": {"prefactor_THz": 290.0, "log10_of_the_rate_per_second": {"HSE06": -8.5, "DD-PBE0": -9.4, "HISS": -12.3}, "range_in_decades": 3.8}}, "notes": ["At the saddle, in r²SCAN and relaxed HSE06, the highest filled level lies over the conduction edge or within 0.3 eV of it, so in a larger cell the band may take its electrons."]}]}], "note_on_the_runs": "A run of rough relaxations has up to four, with the time of all and the steps of the longest.", "run_times": ["rough r²SCAN relaxations of a search, in our DFT code, 6 runs (153 atoms): 153 to 246 s each on 8 vCPUs (AMD EPYC).", "rough r²SCAN bands, with their saddles and descents, in our DFT code, 59 runs (153 atoms): 99 to 2,026 s each on 8 vCPUs (AMD EPYC, Intel Xeon).", "rough r²SCAN relaxations of a search, in our DFT code, 3 runs (153 atoms): 457 to 736 s each on 4 vCPUs (AMD EPYC).", "a rough r²SCAN saddle and its descents, in our DFT code (153 atoms): 479 s on 4 vCPUs (AMD EPYC).", "r²SCAN saddle search and single point, in our DFT code, 6 runs (153 atoms): 218 to 708 s each on 8 vCPUs (AMD EPYC, Intel Xeon).", "single points in HSE06, DD-PBE0, HISS, with the search for lower states, in our DFT code, 8 runs (153 atoms): 35 to 60 s each on one H100.", "HSE06 saddle search and single point, in our DFT code, 4 runs (153 atoms): 23 to 35 s each on one H100.", "r²SCAN relaxation and single point, in our DFT code, 5 runs (153 atoms): 139 to 296 s each on 8 vCPUs (AMD EPYC, AMD EPYC 9755, Intel Xeon).", "HSE06 relaxation and single point, in our DFT code, 4 runs (153 atoms): 20 to 23 s each on one H100.", "the whole cell's rough r²SCAN force constants, by finite differences, in our DFT code, 5 runs (153 atoms): 140 to 167 s each on one H100.", "single points in HSE06, DD-PBE0, HISS, with the search for lower states, in our DFT code, 2 runs (153 atoms): 35 to 83 s each on one H200.", "HSE06 saddle search and single point, in our DFT code (153 atoms): 29 s on one H200.", "HSE06 relaxation and single point, in our DFT code (153 atoms): 18 s on one H200.", "the whole cell's rough r²SCAN force constants, by finite differences, in our DFT code, 2 runs (153 atoms): 130 to 132 s each on one H200."]}